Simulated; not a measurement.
{"film": "amorphous InGaZnO₄", "defect": "one F in place of an O", "series": "F atoms in place of O in amorphous InGaZnO₄, from site to site", "method": "Plane-wave PAW DFT in our DFT code, at the one k-point (¼, ¼, ¼) and at the film's own fixed lattice. r²SCAN found the structures, with the middle of a smooth cutoff at 330 eV in the searches and then at 540 eV. HSE06, DD-PBE0 and HISS are single points at those structures, at 510 eV. DD-PBE0 has 1/ε∞ = 0.276 of exact exchange, by the film's calculated ε∞, and HISS is a double range-separated hybrid. An even number of electrons was relaxed without spin, and then tested for a lower magnetic state in r²SCAN, but not in the hybrids. \"HSE06, relaxed\" is no single point, but has each structure converged again in HSE06. At each charge DFT relaxed starting structures about the site. Where a first round of those gave a form of the wanted sort, with an even number of electrons, a learned potential proposed more. The lowest form of that sort was taken, which needn't be the lowest in the cell. Where hops were searched, it then settled, step by step, into any lower minimum that it reaches with its charge kept, either over less than 0.2 eV or, if that minimum is no hop away, by a way no higher than its lowest hop. The film wasn't annealed about it. At +1 it's the ion F⁻ at the chosen O's site, or within 2.5 Å of it. At −1, r²SCAN searched for a form that traps two further electrons on metals, of which one lies within 4.2 Å of that site or of the ion. Where there is none, or the level (+1/−1) lies over the conduction edge, it's a shallow donor as far as this search shows, and any such trap is at most metastable. Its starts had the ion at or beside its site, so that form and level are for an ion that has had no time to diffuse away. Parting into a neutral vacancy and a distant ion is often lower, and is estimated apart, where both were calculated. That adds the vacancy's formation energy to that of the added ion that is its cell's lowest in r²SCAN, with no interaction or barrier. Charge 0 wasn't searched, since all three traps of one electron that we tested gave it to the band in a larger cell. A hop moves the defect by over 1.5 Å, or changes which anions are bonded to each other. It keeps its charge all the way, and in r²SCAN has a barrier back of at least 0.15 eV. Ways on which the charge leaves for a band weren't aimed at, and don't count. A move of under 2.5 Å counts only if the ion both loses a metal and gains one. Changing places with an O was hardly searched. A hop may only cross the void that it's in, and leaving that can take several times as much, so the lowest doesn't show how mobile it is. Its hops were aimed at places between the film's atoms. Most leave its own site vacant, though an O may move in. Those by way of a second vacancy, which may be far lower, weren't searched. A hop's barrier is r²SCAN's highest saddle over the start, with no zero-point energy or correction for images. Where it has several, those within 0.1 eV of that one were tested too, and some lower ones, as where its prefactor is large. Its rate adds the waiting time over any of them that lengthens the wait by a quarter or more in some method. An untested one may still be the slowest. A rate is along that one way, and counts no time in any minimum but the start. A hop's end may fall further. A single hop may be undone, so these aren't the activation energies of diffusion. Climbing-image nudged elastic bands (NEBs) ran towards the likeliest neighbouring minima. A saddle was sought at each hump, and any that converged was relaxed down both sides, until saddles, or NEBs with no hump, joined the two ends, or a few rounds had run. The lowest hops found are given, with each sort of end in turn. Rates are from harmonic transition-state theory with quantum modes and no thermal expansion, times Skodje and Truhlar's tunnelling factor for a parabolic barrier. A prefactor is one saddle's rate divided by exp(−barrier/kT), so it includes the zero-point energy, which the barrier leaves out. Every method's rate has r²SCAN's prefactor, in which any other mode within 15 cm⁻¹ of zero counts as 15. The modes are the whole cell's, at the lower cutoff. Structures and charges are r²SCAN's. A way that was still unjoined after a few rounds of NEBs was dropped, unless those put it under every joined hop, in which case more were run. In, Ga and Zn count as bonded to O, F or N within 2.65, 2.35 and 2.5 Å, and to Cl within 0.35 more. Two anions are bonded within 2.1 Å, or 2.3 with Cl. A metal's count of O leaves out an added O₂. Its bond to O is broken or made if it passes that length by 0.15 Å on both sides.", "film's_making": "The film is modelled by 8 cubic, periodic and stoichiometric cells of 168 atoms, with no surface and no hydrogen of their own. A learned potential cooled each from a melt, at 10 K/ps from 1,900 to 700 K, at no pressure. r²SCAN relaxed the cells to zero pressure, though a cube keeps a shear stress of about 1 GPa, and aged them: it put a vacancy (neutral, and +2) or a proton at each O, or a hydride beside each metal atom, relaxed, undid that and relaxed again, and kept any form that was over 0.04 eV lower with no O–O or metal–metal bond. A wider search can still find lower ones. A sputtered or ALD film isn't made so, and its structure may differ.", "known_errors": "At 14 sites of seven such defects in two compositions, r²SCAN's search was repeated with about twice the starts and paths. Two, of F and Cl in an O's place, found lower starts and hadn't ended. Of the others' 14 lowest barriers, eight stayed within 0.05 eV, and six fell, by 3 to 23%, so a lower hop is often missed. Converged again in cells four times as large, in r²SCAN at the lower cutoff, 13 barriers moved by 0.06 eV (root mean square; 4% of their mean), and one of them by about 20%. Another, which moves 26 atoms, didn't converge there. At the same structures, 94 r²SCAN barriers, none of them O₂'s, differed in VASP by 0.05 eV (root mean square; 4% of their mean), and the oxide ion's by 9%. Against the RPA at the same structures, 131 barriers of F, Cl, N₂ and the oxide ion differed by 8% in r²SCAN, 4% in HSE06, 5% in DD-PBE0 and 14% in HISS (root mean squares, over their mean of 1.3 eV). These defects' prefactors weren't tested, and nor was the harmonic approximation.", "lab_check": "We know of no measured barrier or rate that is surely this defect's, so these values are unchecked.", "cell": {"atoms": "In24 Ga24 Zn24 O96", "side_Å": 12.84, "film's_density_g/cm³": 5.84}, "site": "cell 5, site 102 (In2GaZn), an O that was chosen at random, apart from its cell's others", "charges": [{"charge": "+1", "start": {"it_is": "a fluoride ion", "its_anions": [{"atom": "F", "its_metals_(and_how_many_O_each_has)": "Zn at 2.11 Å (3 O), In at 2.18 Å (4 O), Ga at 2.25 Å (5 O)", "Bader_charge_e": -0.81}]}, "search": "18 relaxations at neighbouring places, 12 NEBs and 12 saddles, some of which may be the same", "hops": [{"hop": "F moves to another place", "its_move_Å": 3.75, "its_metals": {"kept": "none", "lost": "InGaZn", "gained": "InGa"}, "from_its_site_at_the_start_and_the_end_Å": [0.2, 3.6], "an_O_ends_within_1_Å_of_where_it_was": false, "saddles_on_the_way": 1, "film's_change": {"furthest_move": "F by 3.75 Å", "move_over_0.5_Å": "1 F, 1 O and 1 In", "bonds_made": "1 In–O"}, "saddle": {"its_unstable_mode_moves_most": "F", "its_anions": [{"atom": "F", "its_metals_(and_how_many_O_each_has)": "Zn at 2.03 Å (4 O), Ga at 2.11 Å (4 O), In at 2.12 Å (4 O)", "Bader_charge_e": -0.8}], "atoms_within_3.5_Å_of_the_moving_F_xyz": "F 0.00 0.00 0.00; Zn 0.62 -0.34 -1.90; Ga 0.65 -1.78 0.92; In -1.38 1.61 -0.17; O 1.16 -1.92 -0.80; O -0.90 1.25 1.85; O 1.57 -0.55 1.99; O -0.91 0.93 -2.27; Ga 0.83 1.46 2.47; O -0.88 -2.32 1.88; O 2.40 0.72 -2.14; O -2.02 -1.75 -2.12; O -3.27 0.99 -0.57", "imaginary_wavenumber_cm⁻¹": 126}, "end": {"it_is": "a fluoride ion", "its_anions": [{"atom": "F", "its_metals_(and_how_many_O_each_has)": "Ga at 1.98 Å (4 O), In at 2.31 Å (4 O)", "Bader_charge_e": -0.8}]}, "end_over_the_start_eV": {"r²SCAN": 2.01, "HSE06": 2.11, "DD-PBE0": 2.14, "HISS": 2.24, "HSE06, relaxed": 2.11}, "barrier_eV": {"r²SCAN": 2.36, "HSE06": 2.41, "DD-PBE0": 2.42, "HISS": 2.49, "HSE06, relaxed": 2.41}, "barrier's_range_across_methods": {"eV": 0.13, "percent_of_their_mean": 5}, "zero-point_change_eV": 0.02, "rates": {"100 °C": {"prefactor_THz": 0.62, "log10_of_the_rate_per_second": {"r²SCAN": -20.1, "HSE06": -20.7, "DD-PBE0": -20.8, "HISS": -21.8, "HSE06, relaxed": -20.7}, "range_in_decades": 1.8}, "250 °C": {"prefactor_THz": 0.67, "log10_of_the_rate_per_second": {"r²SCAN": -10.9, "HSE06": -11.4, "DD-PBE0": -11.4, "HISS": -12.2, "HSE06, relaxed": -11.3}, "range_in_decades": 1.3}, "400 °C": {"prefactor_THz": 0.7, "log10_of_the_rate_per_second": {"r²SCAN": -5.8, "HSE06": -6.2, "DD-PBE0": -6.2, "HISS": -6.8, "HSE06, relaxed": -6.2}, "range_in_decades": 1.0}}}], "barriers_of_the_other_hops_that_were_found,_in_r²SCAN_at_the_lower_cutoff_eV": [2.66, 2.74, 2.86, 2.94, 3.06], "notes": ["r²SCAN's search also met a minimum 0.14 eV under the start, with the defect 3.0 Å away and 2 of the atoms moved by over 0.5 Å."]}], "note_on_the_runs": "A run of rough relaxations has up to four, with the time of all and the steps of the longest.", "run_times": ["rough r²SCAN relaxations of a search, in our DFT code, 5 runs (168 atoms): 799 to 1,226 s each on 4 vCPUs (AMD EPYC, Intel Xeon).", "rough r²SCAN bands, with their saddles and descents, in our DFT code, 12 runs (168 atoms): 889 to 3,580 s each on 4 vCPUs (AMD EPYC, AMD EPYC 9755, Intel Xeon).", "r²SCAN saddle search and single point, in our DFT code (168 atoms): 212 s on 8 vCPUs (AMD EPYC).", "single points in HSE06, DD-PBE0, HISS, with the search for lower states, in our DFT code, 2 runs (168 atoms): 38 to 42 s each on one H100.", "HSE06 saddle search and single point, in our DFT code (168 atoms): 30 s on one H100.", "r²SCAN relaxation and single point, in our DFT code (168 atoms): 442 s on 8 vCPUs (Intel Xeon).", "HSE06 relaxation and single point, in our DFT code (168 atoms): 24 s on one H100.", "the whole cell's rough r²SCAN force constants, by finite differences, in our DFT code, 2 runs (168 atoms): 206 to 222 s each on one H100."]}